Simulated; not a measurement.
{"series": "On the (111) face of a bixbyite oxide, SiF₄ converts the oxide: a metal atom leaves with F ligands, and the rest of the reagent stays", "what_changes": "the compound", "about": "These values are gathered from the members' own records, and the series may have further members that aren't given here. A pair of members is compared in the methods that have both. The methods disagree on it if two put it in opposite orders, each by more than any stated margin, and it's otherwise too close to tell if one is within that margin. Signs are counted likewise. A percentage is null where the mean size is within the margin. Agreement between methods doesn't show that they're right.", "quantities": [{"quantity": "the energy of the conversion, in eV", "methods_and_checks": ["A model of a step in thermal atomic layer etching. Materials and reagents are varied systematically, so this pair needn't be a known or workable etch. Each value is the energy of its equation's right side less the left, so a large positive one is a very unfavourable step. What isn't in square brackets is a gas. Each gas is the one written molecule, though some would condense or form dimers, as those of Al and Ga do strongly. A conversion counts from the free reagent and the bare surface, so it includes the binding of all that stays. The merely adsorbed reagent may lie far lower, so a negative value doesn't show that the oxide is etched. Plane-wave PAW DFT, with no zero-point terms. Learned potentials proposed the structures, r²SCAN+rVV10 converged them, and any other method is a single point on those. RPBE has no dispersion term, so can put a state that dispersion binds, as it does a large adsorbed molecule, far too high. This sort of step hasn't been checked against measurements on surfaces. With two or more ligands on the atom, one search alone can miss a far lower form. "], "members": [{"member": "In₂O₃", "note": "[surface] + SiF₄ → [converted surface, 1 F] + InF₃.", "r²SCAN+rVV10": 2.81, "HSE06-D3(BJ)": 2.76, "rev-vdW-DF2": 2.45, "RPBE": 2.16, "ωB97M-V": 2.6}, {"member": "Y₂O₃", "note": "[surface] + SiF₄ → [converted surface, 1 F] + YF₃.", "r²SCAN+rVV10": 0.56, "HSE06-D3(BJ)": 0.61, "rev-vdW-DF2": 0.37, "RPBE": 0.05, "ωB97M-V": 0.37}], "agreement": {"margin": 0.03, "all methods but RPBE": {"on_each_member's_sign": {"agree": 2, "disagree": 0}, "on_each_pair's_order": {"agree": 1, "disagree": 0}}, "all methods": {"on_each_member's_sign": {"agree": 2, "disagree": 0}, "on_each_pair's_order": {"agree": 1, "disagree": 0}}, "HSE06-D3(BJ) against r²SCAN+rVV10": {"on_each_member's_sign": {"agree": 2, "disagree": 0}, "on_each_pair's_order": {"agree": 1, "disagree": 0}, "mean_difference": 0.0, "mean_absolute_difference_as_percent_of_the_mean_size": 3.0, "mean_absolute_difference_in_changes_between_members_as_percent_of_their_mean_size": 4.4}, "rev-vdW-DF2 against r²SCAN+rVV10": {"on_each_member's_sign": {"agree": 2, "disagree": 0}, "on_each_pair's_order": {"agree": 1, "disagree": 0}, "mean_difference": -0.275, "mean_absolute_difference_as_percent_of_the_mean_size": 16.3, "mean_absolute_difference_in_changes_between_members_as_percent_of_their_mean_size": 7.6}, "ωB97M-V against r²SCAN+rVV10": {"on_each_member's_sign": {"agree": 2, "disagree": 0}, "on_each_pair's_order": {"agree": 1, "disagree": 0}, "mean_difference": -0.2, "mean_absolute_difference_as_percent_of_the_mean_size": 11.9, "mean_absolute_difference_in_changes_between_members_as_percent_of_their_mean_size": 0.9}, "RPBE against r²SCAN+rVV10": {"on_each_member's_sign": {"agree": 2, "disagree": 0}, "on_each_pair's_order": {"agree": 1, "disagree": 0}, "mean_difference": -0.58, "mean_absolute_difference_as_percent_of_the_mean_size": 34.4, "mean_absolute_difference_in_changes_between_members_as_percent_of_their_mean_size": 6.2}}}]}